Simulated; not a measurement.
{"interface": "coincidence interface of Cu(111) with Ta-terminated rock-salt TaN(111)", "series": ["Clean interfaces of Cu(111) with liners and caps", "Clean interfaces of conductors with Ta-terminated rock-salt TaN(111)"], "method": "Plane-wave PAW r²SCAN in our DFT code, at 0 K, with a smooth cutoff centred on 510 eV. The cell is a superlattice of 154 atoms and 72 Å², with no vacuum. The wire, Cu, has its own lattice, and its partner is strained to fit. The atoms and the period were relaxed with 3×3 k-points in the plane and 0.25 eV of Gaussian smearing. The works are from single points with 5×5 k-points and 0.2 eV, extrapolated to no smearing, each with a search for lower electronic states, magnetic ones included. The superlattice's k-points are staggered along z on purpose, for which our DFT code can warn of an asymmetric mesh. A parted cell has 13 Å of vacuum and a dipole correction, and was shaken and relaxed, with the atoms at the superlattice's second interface held. No reconstruction of a bare face was searched for. r²SCAN+rVV10, PBEsol and RPBE are single points on those structures, scaled to their own volumes of Cu.", "search": "The learned potentials PET-MAD-XS and PET-MAD proposed forms of a slab, in two independent searches. They made 56 relaxations and 96 short anneals, over translations of one crystal and over the number of Cu atoms at the interface. DFT's low forms then had 16 anneals of 20 ps on another learned potential. The orientation and the partner's termination were chosen, and not searched. The interface was kept sharp, so mixing and reaction weren't tried. r²SCAN relaxed 13 of the forms. The lowest (on the finer mesh, where several were close), or a more symmetric one within 0.03 eV of it, was closed into the superlattice, whose second interface is as cut. That was relaxed again when shaken, and with the potential's likeliest vacancies and extra Cu atoms. Nothing there was over 0.05 eV lower. The runs and times of that search and relaxation aren't given here.", "known_errors": "On the same structures of nine interfaces with small repeats and no magnetic metal, two of them with compound wires, VASP's r²SCAN (with rVV10 for one), on other k-points, gave works of separation within 0.05 J/m², and within 1.4%, of our DFT code's. In 12 interfaces with elemental wires that were drawn at random, and in five on SiO2, further anneals of twice the length, from another seed, found no form over 0.05 eV lower. No conductor's thickness was tested. A real liner is often amorphous, off its formula, oxidised or mixed with the wire, and a small cell has no widely spaced misfit dislocations.", "lab_check": "This sort missed its lab check, of works of adhesion. Differences between pairs were off by 1.35 J/m², or 143% of their measured size. Ours was the weakest of the one to three interfaces that we calculated for a pair. Those are at 0 K, and their bare faces can be far more reactive than real ones, while most measurements were made hot.", "doubts": ["Some of these results are doubtful; see the notes after them."], "works": {"about": "The work of adhesion parts the two materials, and leaves a perfect face of Cu. It's also the work of separation. The last work parts the wire itself, and leaves its 13 nearest atoms in the cell on the partner, in the nearest minimum.", "work_of_adhesion_J_m2": {"r²SCAN": 4.08, "r²SCAN+rVV10": 4.71, "PBEsol": 4.32, "RPBE": 3.34}, "work_of_parting_within_the_wire_J_m2": {"r²SCAN": 2.9, "r²SCAN+rVV10": 3.52, "PBEsol": 3.02, "RPBE": 1.98}, "weaker_cut_by_the_works_of_separation_and_of_parting": {"within the wire": ["r²SCAN", "r²SCAN+rVV10", "PBEsol", "RPBE"]}}, "r²SCAN": {"surface_cells_of_wire_and_partner": [13, 9], "angle_between_their_shortest_lattice_vectors_deg": 13.9, "wire_strain_percent": 0, "partner_principal_strains_percent": [-2.3, -2.3], "wire_thickness_A": 14.6, "partner_thickness_A": 10.1, "wire_atoms_in_a_full_layer": 13, "wire_atoms_added_at_the_interface": 0, "wires_outer_layers": [{"atoms": 13, "spacing_from_the_partners_first_layer_A": 2.23}], "pairs_across_the_interface": {"Cu-N": {"shortest_A": 3.46}, "Cu-Ta": {"shortest_A": 2.46, "within_3.62_A": {"pairs_per_nm2": 52.8, "mean_A": 2.85}}}, "layers": {"the wire's first layer": {"Cu": {"atoms": 13, "bader_charge_e": -0.24, "range_of_heights_A": 0.55}}, "the partner's first layer": {"Ta": {"atoms": 9, "bader_charge_e": 1.25, "range_of_heights_A": 0.38}}, "the wire's middle": {"Cu": {"atoms": 13, "bader_charge_e": 0.0}}, "the partner's middle": {"N": {"atoms": 9, "bader_charge_e": -1.83}, "Ta": {"atoms": 18, "bader_charge_e": 1.85}}}, "work_functions_of_the_bare_faces_eV": {"wire": 4.84, "partner, as strained": 5.06}}, "structure": {"about": "The superlattice's repeat, relaxed in r²SCAN, in Å. The interface is at z = 12.39, with the wire below it, and x is the wire's [-101].", "cell": [[8.849, 2.19, 0.0], [-6.321, 6.569, 0.0], [-0.134, -0.083, 24.787]], "atoms": ["Cu 1.848 5.957 0.799", "Cu 3.164 3.790 0.809", "Cu -0.682 5.915 0.820", "Cu 3.071 8.185 0.822", "Cu 4.399 6.064 0.880", "Cu 4.344 1.589 0.883", "Cu -3.182 5.997 0.891", "Cu 1.873 1.550 0.891", "Cu 0.485 8.114 0.894", "Cu 0.671 3.700 0.907", "Cu 5.601 3.795 1.020", "Cu -0.680 1.534 1.037", "Cu -1.902 3.810 1.039", "Cu 3.113 5.237 2.898", "Cu 1.845 7.419 2.902", "Cu 0.589 5.230 2.910", "Cu -4.479 5.258 2.954", "Cu -0.700 7.402 2.961", "Cu 1.881 3.035 2.967", "Cu 4.358 3.030 2.991", "Cu 0.611 0.845 2.997", "Cu 3.116 0.855 3.000", "Cu -1.946 5.260 3.001", "Cu 5.627 5.254 3.006", "Cu 6.891 3.020 3.009", "Cu -0.653 3.043 3.013", "Cu 3.105 6.693 4.991", "Cu 0.589 6.685 4.995", "Cu 1.855 4.509 4.997", "Cu 4.357 4.504 5.020", "Cu 8.178 2.297 5.020", "Cu -0.670 4.516 5.028", "Cu -1.944 2.313 5.028", "Cu -3.218 4.519 5.043", "Cu 5.630 2.297 5.044", "Cu 0.604 2.313 5.049", "Cu -4.467 6.693 5.079", "Cu -1.948 6.695 5.085", "Cu 3.114 2.308 5.085", "Cu 5.614 3.775 7.050", "Cu -0.669 1.562 7.052", "Cu -1.936 3.793 7.055", "Cu 0.589 8.120 7.065", "Cu 4.346 5.974 7.069", "Cu 0.608 3.793 7.074", "Cu 1.851 5.961 7.085", "Cu -5.733 5.940 7.114", "Cu -0.659 5.978 7.115", "Cu 3.091 3.781 7.121", "Cu -3.211 5.964 7.166", "Cu 1.847 1.582 7.170", "Cu 4.379 1.583 7.173", "Cu 6.859 3.000 9.015", "Cu -0.635 3.024 9.025", "Cu 5.621 5.283 9.030", "Cu -1.852 5.265 9.170", "Cu 0.558 0.761 9.186", "Cu 4.309 3.107 9.188", "Cu 1.832 7.389 9.196", "Cu 0.620 5.236 9.201", "Cu 3.095 5.260 9.208", "Cu -4.446 5.199 9.248", "Cu 1.800 3.034 9.254", "Cu -0.664 7.462 9.259", "Cu 3.112 0.856 9.262", "Cu -1.956 2.289 10.842", "Cu -0.420 4.227 11.238", "Cu 7.769 2.211 11.245", "Cu -2.835 4.554 11.250", "Cu 0.453 1.968 11.281", "Cu 4.479 4.860 11.284", "Cu 5.381 2.576 11.298", "Cu -4.389 6.561 11.344", "Cu 2.951 2.318 11.356", "Cu -1.877 6.808 11.358", "Cu 3.013 6.824 11.383", "Cu 1.998 4.514 11.384", "Cu 0.503 6.544 11.391", "Ta -1.919 2.361 13.301", "Ta 0.226 0.170 13.448", "Ta -4.069 4.555 13.472", "Ta -1.126 5.270 13.505", "Ta 1.033 3.078 13.526", "Ta 3.925 3.707 13.529", "Ta 6.019 1.525 13.546", "Ta 3.119 0.881 13.551", "Ta 1.830 5.954 13.677", "N 5.716 3.358 14.648", "N 1.478 7.812 14.715", "N 3.658 5.493 14.737", "N -0.316 1.831 14.742", "N -2.384 3.972 14.743", "N -4.480 6.209 14.794", "N 0.414 4.629 14.909", "N -1.610 6.888 14.939", "N 2.628 2.495 14.941", "Ta 2.269 4.338 15.977", "Ta 0.221 6.488 15.982", "Ta 7.260 2.813 16.138", "Ta 3.079 7.169 16.139", "Ta 5.231 4.936 16.140", "Ta 4.479 2.180 16.153", "Ta 1.250 1.192 16.184", "Ta -2.947 5.556 16.189", "Ta -0.870 3.357 16.190", "N 3.121 0.873 17.175", "N -1.094 5.267 17.245", "N 1.031 3.055 17.251", "N 3.756 3.791 17.448", "N -0.276 7.964 17.467", "N 1.743 5.877 17.490", "N -4.232 4.331 17.601", "N -0.028 -0.033 17.607", "N -2.113 2.157 17.675", "Ta -4.463 6.227 18.664", "Ta 5.407 3.079 18.696", "Ta 0.354 4.534 18.697", "Ta 2.548 2.350 18.698", "Ta -1.750 6.796 18.702", "Ta -2.362 4.017 18.708", "Ta -0.267 1.849 18.712", "Ta 3.384 5.322 18.896", "Ta 1.248 7.530 18.904", "N 3.069 7.155 19.972", "N 5.170 4.877 20.002", "N 7.215 2.768 20.003", "N 2.068 4.055 20.027", "N -0.067 6.263 20.035", "N 1.239 1.227 20.110", "N -2.952 5.534 20.111", "N 4.241 1.917 20.127", "N -0.879 3.367 20.163", "Ta 1.726 5.855 21.244", "Ta 2.958 0.715 21.276", "Ta 3.802 3.659 21.331", "Ta 5.993 1.456 21.348", "Ta -6.300 6.526 21.372", "Ta -4.254 4.325 21.374", "Ta -1.238 5.134 21.383", "Ta 0.859 2.966 21.392", "Ta -2.135 2.138 21.494", "Cu 0.386 6.465 23.469", "Cu 1.881 4.418 23.471", "Cu 2.815 2.217 23.488", "Cu 2.893 6.743 23.490", "Cu -1.986 6.762 23.500", "Cu -4.516 6.466 23.514", "Cu 4.375 4.782 23.573", "Cu 5.226 2.514 23.591", "Cu 7.640 2.165 23.600", "Cu -2.955 4.540 23.603", "Cu -0.539 4.129 23.614", "Cu 0.352 1.827 23.629", "Cu -2.065 2.259 23.967"]}, "notes_on_the_results": {"doubts": ["Every layer of the partner has left its own lattice, by 0.15 Å or more, so the values are for that distorted crystal."]}, "run_times": ["r²SCAN relaxation of a bulk crystal, in our DFT code, 2 runs (4 to 8 atoms): 9 to 17 s each on 8 vCPUs (AMD EPYC).", "r²SCAN single point, in our DFT code, 3 runs (154 atoms): 87 to 119 s each on one H200.", "r²SCAN+rVV10 relaxation of a bulk crystal, in our DFT code (4 atoms): 8 s on 8 vCPUs (AMD EPYC).", "r²SCAN+rVV10 single point, in our DFT code, 3 runs (154 atoms): 90 to 125 s each on one H200.", "PBEsol relaxation of a bulk crystal, in our DFT code (4 atoms): 8 s on 8 vCPUs (AMD EPYC).", "PBEsol single point, in our DFT code, 2 runs (154 atoms): 39 to 57 s each on one H100.", "RPBE relaxation of a bulk crystal, in our DFT code (4 atoms): 10 s on 8 vCPUs (AMD EPYC).", "RPBE single point, in our DFT code, 3 runs (154 atoms): 43 to 59 s each on one H200.", "r²SCAN relaxation, in our DFT code, 2 runs (154 atoms): 22 to 29 s each on one H200.", "PBEsol single point, in our DFT code (154 atoms): 54 s on one H200."]}